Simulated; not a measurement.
{"material": "P-4m2 InGaAs₂(112) [zincblende (110)] on Ia-3 La₂O₃(110)", "family": "junctions of semiconductors and insulators", "design": {"substrate": "La2O3 Ia-3", "film": "InGaAs2", "fit": 1}, "method": "One abrupt interface between two stoichiometric slabs in vacuum, at 0 K, with the film strained to the substrate. Indices are on the axes of each space group's standard setting. Each crystal was relaxed beforehand in r²SCAN+rVV10 in VASP. The learned potential PET-MAD ranked its faces and endings, and with D3 chose the arrangement, and but for magnetic metals and some other magnets set the film's thinning and inner displacements and each slab's far face, which DFT holds as they are. r²SCAN+rVV10 in our DFT code (PAW, 480 eV, dipole correction) relaxed up to 6 Å on each side of the interface, and the same atoms of each slab alone, for up to three pairs of endings. The values are those of the pair with the highest work of separation less the cost of its two cuts, which is the potential's less what the bare slabs gain in DFT. Band edges are those of the unstrained bulk crystals in HSE06, plus any spin–orbit shift from r²SCAN in VASP, lined up by the atoms' potentials in each slab's middle, and followed to the interface along any field there.", "check_against_measurements": {"summary": "The valence offsets were compared with published measurements on 103 pairs, whatever face was measured, and the conduction offsets on 40, many of them derived from measured gaps. They were 0.91 and 0.93 eV off (root mean square). Half of the valence offsets were within 0.38 eV, but 19 missed by over 1 eV, and the worst by 3.9 eV. Sorted afterwards, those with a face that is said to be made neutral by a partly filled plane, or with a warning of a field, did no better than predicting no change, and those with a gap of over 6 eV were about 1.2 eV off. The work and the dipole are unchecked. About a fifth of the library was added after this comparison: most of its magnets, ordered alloys and semimetals, every crystal of over 24 atoms, and those with Pr, Nd or a noble gas.", "properties": {"valence offset": {"bar": "missed, with a mean error in a change of 0.92 eV, against a bar of 0.35 and 1.76 for predicting no change", "least_change_taken_as_resolved": "0.95 eV"}, "conduction offset": {"bar": "missed, with a mean error in a change of 0.70 eV, against a bar of 0.35 and 1.42 for predicting no change", "least_change_taken_as_resolved": "0.95 eV"}}}, "warnings": ["Only those faces of La₂O₃ that have small cells were tried, so it may have one of lower energy.", "InGaAs₂ is a small ordered cell, which stands for a crystal whose mixed atoms are usually disordered. Its gap and band edges may differ from a random one's by a few tenths of an eV.", "Nothing tests how far the two crystals would react in time, or whether this interface could be grown. Other faces, endings or oxygen contents can give very different values."], "substrate": {"formula": "La2O3", "space_group": "Ia-3", "lattice_lengths_A": [11.335, 11.335, 11.335], "face": "(110)", "cells_in_the_ending": 1, "outer_planes_before_relaxing": "La₃O₄, LaO₂ at 0.4 Å, LaO₃ at 2.0 Å, La₃O₃ at 2.4 Å", "on_the_relaxed_bare_face": "each element's outermost atom lies at a depth of 0.0 Å for La and 0.0 Å for O", "hse06_gap_eV": 4.91, "r2scan_rvv10_gap_without_spin_orbit_coupling_eV": 3.78, "spin_orbit_coupling_included": true, "bare_ionisation_energy_eV": 5.04, "bare_electron_affinity_eV": 0.13}, "film": {"formula": "InGaAs2", "space_group": "P-4m2", "lattice_lengths_A": [4.129, 4.129, 5.929], "face": "(112)", "cells_in_the_ending": 1, "outer_planes_before_relaxing": "InGaAs₂, InGaAs₂ at 2.2 Å", "on_the_relaxed_bare_face": "each element's outermost atom lies at a depth of 0.0 Å for As, 0.8 Å for In and 0.9 Å for Ga", "note": "The lattice lengths are the unstrained crystal's, and the bare levels the strained film's.", "hse06_gap_eV": 0.56, "r2scan_rvv10_gap_without_spin_orbit_coupling_eV": 0.33, "spin_orbit_coupling_included": true, "bare_ionisation_energy_eV": 4.96, "bare_electron_affinity_eV": 4.4}, "fit": "2 cells of InGaAs₂(112) on 1 of La₂O₃(110), with [20-1] along [1-1-1], in 90.8 Å² and 188 atoms; the film is strained by −2.9% and −3.7% in the plane and +2.4% along its normal", "values": {"valence_offset_eV": 2.89, "conduction_offset_eV": -1.46, "work_of_separation_J_per_m2": 1.2, "shortest_distance_across_A": 1.91, "interface_dipole_eV": 2.81, "alignment": "straddling (type I), with the lower conduction edge in InGaAs₂ and the higher valence edge in InGaAs₂"}, "standard_errors": {}, "definitions": {"valence_offset_eV": "The film's valence edge less the substrate's.", "conduction_offset_eV": "The film's conduction edge less the substrate's.", "work_of_separation_J_per_m2": "The energy to part the interface into two relaxed slabs, with the film still strained.", "shortest_distance_across_A": "The shortest distance between an atom of the substrate and one of the film.", "interface_dipole_eV": "How far joining raises the film's levels against the substrate's, from where a common vacuum level puts them."}, "search": ["the learned potential PET-MAD, with D3's dispersion, relaxed 64 placings of 2 pairs of endings, and has a work of separation of 1.18 J/m² for this one", "La₂O₃ ends, before relaxing and in one cell of its face, in La₃O₄, LaO₂ at 0.4 Å, LaO₃ at 2.0 Å, La₃O₃ at 2.4 Å", "InGaAs₂ ends, before relaxing and in one cell of its face, in InGaAs₂, InGaAs₂ at 2.2 Å", "InGaAs₂'s indices are on its ordered cell's axes, and its (112) is the (110) face of its parent zincblende"], "other_endings": ["in the same DFT with La₂O₃ ending in LaO₃, La₃O₃ at 0.4 Å, La₃O₄ at 2.2 Å, LaO₂ at 2.5 Å, which ranks 0.07 J/m² behind: valence offset +2.48 eV, conduction offset −1.87 eV, dipole +2.28 eV and work of separation 1.13 J/m², with a bare ionisation energy of 5.17 eV for La₂O₃ and Ga–O nearest across (its joined cell's furthest atom, of Ga, moved 0.73 Å)"], "bonding": "shortest distance across 1.91 Å (Ga–O, the film's atom first); contacts within 1.17 times their covalent radii and 0.7 Å of both atoms' shortest: Ga–O 2.2 per nm² at 1.91–1.93 Å, In–O 2.2 per nm² at 2.15–2.24 Å, As–La 5.5 per nm² at 2.97–3.58 Å", "structure": {"cell_A": [[9.816, 0.0, 0.0], [-3.272, 9.255, 0.0], [0.0, 0.0, 56.0]], "symbols": "O La O O La La O O La O La O O O La La O O O La O La O O La La O O La O La O O O La La O O O La O La O O La La O O La O La O O O La La O O O La O La O O La La O O La O La O O O La La O O O La O La O O La La O O La O La O O O La La O O O La As In Ga As As In Ga As As In Ga As As In Ga As As In Ga As As In Ga As As In Ga As As In Ga As As In Ga As As In Ga As As In Ga As As In Ga As As In Ga As As In Ga As As In Ga As As In Ga As As In Ga As As In Ga As As In Ga As As In Ga As As In Ga As As In Ga As", "substrate_atoms": 100, "positions_from_the_learned_potential_A": [[0.89, 4.56, 7.1], [4.71, 0.27, 7.16], [4.1, 2.51, 7.17], [7.11, 6.4, 7.3], [1.66, 2.4, 7.39], [4.95, 6.99, 7.36], [2.65, 7.5, 7.38], [-0.66, 2.12, 7.64], [-1.37, 4.48, 7.55], [2.57, 0.05, 7.71], [1.82, 5.77, 8.88], [5.63, 8.33, 9.04], [5.63, 0.94, 9.13], [4.32, 5.66, 9.08], [4.75, 3.27, 9.26], [-1.8, 7.83, 9.17], [7.13, 3.61, 9.36], [2.26, 3.37, 9.41], [-0.55, 5.78, 9.36], [8.03, 1.32, 9.47], [-0.79, 9.17, 10.96], [4.72, 7.08, 11.05], [2.24, 6.9, 11.02], [-0.53, 2.46, 11.18], [-1.62, 4.64, 11.26], [4.9, 0.01, 11.26], [7.09, 6.81, 11.31], [4.31, 2.36, 11.47], [1.83, 2.19, 11.47], [7.34, 0.05, 11.55], [-1.45, 7.97, 13.01], [7.1, 3.46, 13.08], [4.31, 5.95, 13.1], [-0.55, 5.64, 13.17], [1.82, 6.05, 13.24], [8.37, 1.42, 13.24], [2.23, 3.67, 13.31], [0.9, 8.36, 13.38], [0.9, 0.9, 13.4], [4.72, 3.6, 13.47], [4.17, 9.25, 14.94], [7.99, 4.76, 15.02], [-2.49, 7.17, 15.03], [4.06, 2.02, 15.15], [4.91, 6.94, 15.24], [1.64, 2.31, 15.24], [-0.78, 2.61, 15.33], [2.49, 6.72, 15.45], [1.82, 9.12, 15.47], [5.65, 4.64, 15.54], [8.37, 1.02, 17.02], [2.38, 3.73, 17.09], [-0.9, 5.52, 17.1], [1.04, 0.95, 17.18], [-1.82, 7.83, 17.25], [4.72, 3.21, 17.25], [0.55, 8.24, 17.32], [5.5, 7.94, 17.39], [5.99, 1.17, 17.4], [1.45, 5.92, 17.48], [5.76, 4.56, 18.95], [1.45, 2.45, 19.02], [8.77, 2.27, 19.04], [2.72, 7.07, 19.16], [4.91, 0.0, 19.25], [-1.64, 4.63, 19.25], [3.82, 2.18, 19.34], [-2.23, 6.98, 19.46], [5.09, 6.81, 19.48], [0.78, 4.7, 19.55], [5.08, 3.34, 21.08], [0.54, 8.11, 21.11], [1.04, 1.31, 21.1], [5.96, 1.01, 21.23], [8.34, 1.39, 21.19], [1.81, 6.04, 21.22], [5.5, 8.3, 21.29], [7.47, 3.74, 21.35], [4.15, 5.54, 21.37], [-1.84, 8.23, 21.44], [0.84, 4.6, 22.93], [4.65, 0.12, 23.05], [3.95, 2.43, 23.03], [7.31, 6.65, 23.2], [1.58, 2.28, 23.28], [4.85, 6.91, 23.26], [2.46, 7.3, 23.28], [9.05, 1.94, 23.41], [-1.55, 4.46, 23.45], [-0.98, 9.17, 23.56], [1.79, 5.65, 24.9], [5.62, 8.36, 25.29], [5.53, 0.82, 25.41], [4.07, 5.29, 24.56], [4.63, 3.22, 25.24], [-1.9, 7.8, 25.18], [6.74, 3.14, 24.38], [2.17, 3.4, 25.38], [-0.6, 5.85, 25.59], [7.82, 1.24, 25.19], [2.44, 0.73, 48.9], [-1.68, 5.08, 48.1], [4.78, 7.39, 48.05], [2.46, 7.37, 48.69], [2.53, 4.25, 46.46], [-1.44, 8.93, 46.54], [1.79, 6.57, 46.45], [-0.62, 6.5, 46.24], [2.55, 7.7, 44.38], [1.85, 3.09, 44.24], [-1.49, 5.37, 44.23], [2.63, 0.64, 44.21], [-0.7, 6.55, 42.24], [1.86, 6.57, 42.14], [-1.45, 8.84, 42.13], [2.68, 4.14, 42.04], [2.6, 0.74, 40.11], [5.16, 0.77, 40.01], [1.85, 3.04, 40.0], [2.7, 7.6, 39.91], [2.63, 4.2, 37.98], [-1.36, 8.85, 37.88], [1.87, 6.49, 37.87], [-0.55, 6.42, 37.78], [2.65, 7.65, 35.85], [1.94, 3.05, 35.75], [5.17, 0.69, 35.74], [2.75, 0.62, 35.65], [-0.6, 6.48, 33.72], [1.96, 6.5, 33.62], [-1.35, 8.77, 33.61], [2.78, 4.07, 33.52], [2.69, 0.67, 31.6], [-1.31, 5.34, 31.5], [1.96, 2.96, 31.48], [2.83, 7.6, 31.45], [2.78, 4.14, 29.47], [-1.27, 8.8, 29.38], [2.0, 6.44, 29.5], [-0.4, 6.38, 29.31], [2.56, 7.32, 27.34], [5.09, 7.54, 27.32], [-1.18, 5.21, 27.31], [2.73, 0.52, 27.11], [5.71, 5.36, 48.9], [4.87, 0.46, 48.1], [1.5, 2.76, 48.05], [-0.81, 2.74, 48.69], [5.8, 8.88, 46.46], [5.1, 4.3, 46.54], [8.34, 1.94, 46.45], [5.92, 1.87, 46.24], [-0.72, 3.07, 44.38], [5.12, 7.72, 44.24], [5.06, 0.74, 44.23], [5.9, 5.27, 44.21], [5.85, 1.92, 42.24], [8.41, 1.94, 42.14], [5.09, 4.21, 42.13], [5.95, 8.77, 42.04], [5.87, 5.37, 40.11], [-1.38, 5.4, 40.01], [5.12, 7.67, 40.0], [-0.57, 2.97, 39.91], [5.9, 8.82, 37.98], [5.19, 4.22, 37.88], [8.41, 1.86, 37.87], [6.0, 1.79, 37.78], [-0.62, 3.02, 35.85], [5.21, 7.68, 35.75], [-1.38, 5.32, 35.74], [6.02, 5.25, 35.65], [5.95, 1.85, 33.72], [8.51, 1.87, 33.62], [5.19, 4.14, 33.61], [6.05, 8.7, 33.52], [5.95, 5.28, 31.56], [5.25, 0.77, 31.44], [5.24, 7.59, 31.48], [-0.47, 2.92, 31.41], [5.96, 8.78, 29.45], [5.37, 4.23, 29.25], [8.44, 1.81, 29.43], [6.04, 1.72, 29.12], [-0.74, 2.84, 27.34], [1.79, 2.87, 27.44], [5.1, 0.32, 27.21], [6.25, 5.27, 27.02]], "relaxed_positions_A": [[0.89, 4.56, 7.1], [4.71, 0.27, 7.16], [4.1, 2.51, 7.17], [7.11, 6.4, 7.3], [1.66, 2.4, 7.39], [4.95, 6.99, 7.36], [2.65, 7.5, 7.38], [-0.66, 2.12, 7.64], [-1.37, 4.48, 7.55], [2.57, 0.05, 7.71], [1.82, 5.77, 8.88], [5.63, 8.33, 9.04], [5.63, 0.94, 9.13], [4.32, 5.66, 9.08], [4.75, 3.27, 9.26], [-1.8, 7.83, 9.17], [7.13, 3.61, 9.36], [2.26, 3.37, 9.41], [-0.55, 5.78, 9.36], [8.03, 1.32, 9.47], [-0.79, 9.17, 10.96], [4.72, 7.08, 11.05], [2.24, 6.9, 11.02], [-0.53, 2.46, 11.18], [-1.62, 4.64, 11.26], [4.9, 0.01, 11.26], [7.09, 6.81, 11.31], [4.31, 2.36, 11.47], [1.83, 2.19, 11.47], [7.34, 0.05, 11.55], [-1.45, 7.97, 13.01], [7.1, 3.46, 13.08], [4.31, 5.95, 13.1], [-0.55, 5.64, 13.17], [1.82, 6.05, 13.24], [8.37, 1.42, 13.24], [2.23, 3.67, 13.31], [0.9, 8.36, 13.38], [0.9, 0.9, 13.4], [4.72, 3.6, 13.47], [4.17, 9.25, 14.94], [7.99, 4.76, 15.02], [-2.49, 7.17, 15.03], [4.06, 2.02, 15.15], [4.91, 6.94, 15.24], [1.64, 2.31, 15.24], [-0.78, 2.61, 15.33], [2.49, 6.72, 15.45], [1.82, 9.12, 15.47], [5.65, 4.64, 15.54], [8.37, 1.02, 17.02], [2.38, 3.73, 17.09], [-0.9, 5.52, 17.1], [1.04, 0.95, 17.18], [-1.82, 7.83, 17.25], [4.72, 3.21, 17.25], [0.55, 8.24, 17.32], [5.5, 7.94, 17.39], [5.99, 1.17, 17.4], [1.45, 5.92, 17.48], [5.76, 4.56, 18.95], [1.45, 2.45, 19.02], [8.77, 2.27, 19.04], [2.72, 7.07, 19.16], [4.91, 0.0, 19.25], [-1.64, 4.63, 19.25], [3.82, 2.18, 19.34], [-2.23, 6.98, 19.46], [5.09, 6.81, 19.48], [0.78, 4.7, 19.55], [5.09, 3.34, 21.1], [0.54, 8.11, 21.12], [1.04, 1.31, 21.11], [5.97, 1.01, 21.23], [8.35, 1.41, 21.21], [1.81, 6.05, 21.23], [5.5, 8.31, 21.3], [7.48, 3.76, 21.36], [4.15, 5.54, 21.37], [-1.84, 8.23, 21.46], [0.84, 4.61, 22.95], [4.65, 0.13, 23.06], [3.94, 2.43, 23.03], [7.31, 6.66, 23.22], [1.59, 2.28, 23.3], [4.85, 6.93, 23.26], [2.46, 7.31, 23.3], [9.06, 1.94, 23.45], [-1.55, 4.45, 23.48], [-0.97, 9.17, 23.58], [1.8, 5.65, 24.91], [5.62, 8.34, 25.32], [5.52, 0.83, 25.44], [4.06, 5.29, 24.54], [4.63, 3.23, 25.26], [-1.9, 7.8, 25.2], [6.71, 3.11, 24.35], [2.18, 3.41, 25.42], [-0.62, 5.84, 25.59], [7.8, 1.23, 25.22], [2.44, 0.72, 48.92], [-1.68, 5.07, 48.13], [4.78, 7.38, 48.07], [2.46, 7.35, 48.72], [2.53, 4.24, 46.48], [-1.44, 8.92, 46.57], [1.79, 6.56, 46.48], [-0.62, 6.49, 46.27], [2.55, 7.69, 44.4], [1.85, 3.08, 44.26], [-1.49, 5.36, 44.26], [2.63, 0.63, 44.23], [-0.7, 6.54, 42.26], [1.86, 6.56, 42.16], [-1.45, 8.83, 42.15], [2.68, 4.13, 42.06], [2.6, 0.73, 40.13], [5.16, 0.76, 40.03], [1.85, 3.03, 40.02], [2.7, 7.58, 39.93], [2.63, 4.19, 38.0], [-1.36, 8.84, 37.9], [1.87, 6.48, 37.89], [-0.55, 6.41, 37.8], [2.65, 7.64, 35.87], [1.94, 3.04, 35.78], [5.17, 0.68, 35.76], [2.75, 0.61, 35.67], [-0.6, 6.46, 33.74], [1.96, 6.49, 33.65], [-1.35, 8.76, 33.63], [2.78, 4.06, 33.54], [2.68, 0.66, 31.63], [-1.31, 5.33, 31.52], [1.96, 2.96, 31.5], [2.82, 7.59, 31.47], [2.76, 4.14, 29.49], [-1.29, 8.79, 29.41], [1.99, 6.43, 29.52], [-0.41, 6.37, 29.32], [2.54, 7.33, 27.36], [5.08, 7.51, 27.32], [-1.19, 5.2, 27.32], [2.72, 0.51, 27.15], [5.71, 5.35, 48.92], [4.87, 0.44, 48.13], [1.5, 2.75, 48.07], [-0.81, 2.73, 48.72], [5.8, 8.87, 46.48], [5.1, 4.29, 46.57], [8.34, 1.93, 46.48], [5.92, 1.86, 46.27], [-0.72, 3.06, 44.4], [5.12, 7.71, 44.26], [5.06, 0.73, 44.26], [5.9, 5.26, 44.23], [5.85, 1.91, 42.26], [8.41, 1.93, 42.16], [5.09, 4.2, 42.15], [5.95, 8.76, 42.06], [5.87, 5.36, 40.13], [-1.38, 5.39, 40.03], [5.12, 7.66, 40.02], [-0.57, 2.96, 39.93], [5.9, 8.81, 38.0], [5.19, 4.21, 37.9], [8.41, 1.85, 37.89], [6.0, 1.78, 37.8], [-0.62, 3.01, 35.87], [5.21, 7.66, 35.78], [-1.38, 5.31, 35.76], [6.02, 5.24, 35.67], [5.95, 1.84, 33.74], [8.51, 1.86, 33.65], [5.19, 4.13, 33.63], [6.05, 8.69, 33.54], [5.94, 5.28, 31.6], [5.24, 0.76, 31.46], [5.23, 7.59, 31.5], [-0.47, 2.91, 31.43], [5.95, 8.77, 29.46], [5.36, 4.22, 29.3], [8.44, 1.8, 29.45], [6.03, 1.71, 29.15], [-0.73, 2.84, 27.36], [1.79, 2.85, 27.45], [5.09, 0.33, 27.24], [6.24, 5.25, 27.07]], "largest_force_eV_per_A": 0.038}, "run_times": ["structure search with the learned potential PET-MAD and D3 (188 atoms): 534 s on 16 vCPUs (AMD EPYC).", "r²SCAN+rVV10 potentials and edges of a bulk crystal in our DFT code, 2 runs (4 to 40 atoms): 6 to 14 s each on 16 vCPUs (AMD EPYC).", "HSE06 band edges of a bulk crystal in our DFT code (40 atoms): 18 s on 60 vCPUs (AMD EPYC).", "HSE06 band edges of a bulk crystal in our DFT code (4 atoms): 7 s on 16 vCPUs (AMD EPYC).", "r²SCAN+rVV10 relaxation of a slab in our DFT code, 5 runs (88 to 188 atoms): 84 to 2,431 s each on 16 vCPUs (AMD EPYC, Intel Xeon).", "r²SCAN+rVV10 single point of a slab in our DFT code, 5 runs (88 to 188 atoms): 49 to 259 s each on 16 vCPUs (AMD EPYC, Intel Xeon)."]}